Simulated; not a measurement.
{"formula": "CsBa2Cr2H11", "space_group": "I4/mmm", "property": "orbital make-up of the electronic states", "method": {"name": "r²SCAN, with Löwdin's projections of the states", "program": "our DFT code", "known_error": "In our tests on 61 crystals, our DFT code and VASP agreed within 0.05 eV on a centre and 1 point on a share nine times in ten, but another choice of orbitals often changes a share by 10 to 60% of itself, and typically moves a centre by 0.1 eV, or by 0.3 for an early metal's d and 0.7 for a metal's p."}, "notes": ["Our DFT code projects the states on free atoms' orbitals, made orthogonal by Löwdin's method, and our own script averages over energy, so counts and shares are approximate.", "A shell's centre is the mean energy of the middle 80% of its filled states, over all its element's atoms, and its marks are the means around their 10% and 90% points. Its count includes its share of the bonds, so a formally empty shell has one too.", "The shares of the highest filled and the lowest empty state are means over any states that are degenerate with them. Those within 0.3 eV can differ, since a flatter band nearby can outweigh that state.", "The rest of the states lies in shells that aren't named, such as most elements' outer s, or in no orbital, as between the atoms. Most metals' empty p shells aren't projected on, so their neighbours' counts and shares take in part of that weight.", "The empty d shell of Ba is projected on for the shares, and not for the counts.", "The empty d shell of Cs isn't projected on, so the other atoms' shares take in part of that weight.", "The d shell of Ba is wide enough to take in part of the neighbours' states, so its weight in the filled states can be too high.", "These states are calculated without spin–orbit coupling, which would split Ba 5p and Cs 5p.", "The remaining notes are on the crystal's structure and ground state.", "r²SCAN can choose the wrong magnetic order, or give one to a crystal that really has none."], "caution": "The crystal's structure or ground state is in some doubt; see the notes after the results.", "structure": {"cell": {"a": 5.934, "c": 14.252}, "sites": [["Cs", "2a", 0, 0, 0], ["Ba", "4d", 0, 0.5, 0.25], ["Cr", "4e", 0, 0, 0.3784], ["H", "2b", 0, 0, 0.5], ["H", "4e", 0, 0, 0.2565], ["H", "16m", 0.2058, 0.2058, 0.3689]], "relaxed_in": "r²SCAN", "starting_structure": "a guess, made by putting other elements into another crystal's structure, and relaxing or resizing it with learned potentials"}, "values": {"filled_shells": {"Cs 5p": {"electrons_per_atom": 6.0, "centre_eV": -7.36, "lower_mark_eV": -7.4, "upper_mark_eV": -7.2}, "Ba 5p": {"electrons_per_atom": 6.0, "centre_eV": -11.57, "lower_mark_eV": -11.8, "upper_mark_eV": -10.8}, "Cr 3d": {"electrons_per_atom": 4.8, "centre_eV": -0.76, "lower_mark_eV": -2.2, "upper_mark_eV": 0.0}, "H 1s": {"electrons_per_atom": 1.4, "centre_eV": -1.75, "lower_mark_eV": -3.9, "upper_mark_eV": -0.9}}, "shares_within_0.3_eV_of_the_valence_band_top_percent": {"Cr 3d": 91, "H 1s": 7, "Ba 5d": 1, "the rest": 1}, "shares_within_0.3_eV_of_the_conduction_band_bottom_percent": {"Cr 3d": 53, "Ba 5d": 29, "H 1s": 10, "the rest": 8}, "shares_of_the_highest_filled_state_percent": {"Cr 3d": 86, "H 1s": 13, "Ba 5d": 1, "the rest": 1}, "shares_of_the_lowest_empty_state_percent": {"Cr 3d": 49, "Ba 5d": 26, "H 1s": 11, "the rest": 13}}, "ground_state": {"method": "r²SCAN", "program": "our DFT code", "energy_above_hull_meV_per_atom": 0, "magnetic_order": "antiferromagnetic"}, "notes_on_the_results": {"notes": ["Energies are from the valence-band top, and states are counted down to −12 eV, or −17 for Cs 5p, Ba 5p and Cr 3d. A shell may have gaps between its marks, so its centre is a mean and needn't be a level. Weight in a distant band can pull a mark far out, and the centre too.", "The highest energy at which Cs 5p holds most of the states is −7.30 eV, and the next band begins 2.45 eV above that. The highest energy at which Ba 5p holds most of the states is −11.25 eV, and the next band begins 3.75 eV above that.", "The remaining notes are on the crystal's structure and ground state.", "Without a U, the gap in r²SCAN of a compound with moments on an open d shell can be several times too narrow."]}, "run_times": {"this_property": ["Our DFT code, r²SCAN single point with density of states, 2 runs (16 atoms, 5×5×5 k-mesh, 10×10×10 k-mesh for the density of states, spin-polarised): 67 to 68 s each on 16 vCPUs (Intel Xeon).", "Of these, the runs added for the analysis of the shells (methods run: r²SCAN) used 18 vCPU-minutes.", "Of these, the runs added for the analysis of the band edges (methods run: r²SCAN) used 18 vCPU-minutes.", "A calculation may also rest on runs that weren't added for it."]}}